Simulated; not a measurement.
{"material": "F-43m BeSe(111)A on P-3m1 HfS₂(0001)", "family": "junctions of semiconductors and insulators", "design": {"substrate": "HfS2", "film": "BeSe", "fit": 1}, "method": "One abrupt interface between two stoichiometric slabs in vacuum, at 0 K, with the film strained to the substrate. Indices are on the axes of each space group's standard setting. Each crystal was relaxed beforehand in r²SCAN+rVV10 in VASP. The learned potential PET-MAD ranked its faces and endings, and with D3 chose the arrangement, and but for magnetic metals and some other magnets set the film's thinning and inner displacements and each slab's far face, which DFT holds as they are. r²SCAN+rVV10 in our DFT code (PAW, 480 eV, dipole correction) relaxed up to 6 Å on each side of the interface, and the same atoms of each slab alone, for up to three pairs of endings. The values are those of the pair with the highest work of separation less the cost of its two cuts, which is the potential's less what the bare slabs gain in DFT. Band edges are those of the unstrained bulk crystals in HSE06, plus any spin–orbit shift from r²SCAN in VASP, lined up by the atoms' potentials in each slab's middle, and followed to the interface along any field there.", "check_against_measurements": {"summary": "The valence offsets were compared with published measurements on 103 pairs, whatever face was measured, and the conduction offsets on 40, many of them derived from measured gaps. They were 0.91 and 0.93 eV off (root mean square). Half of the valence offsets were within 0.38 eV, but 19 missed by over 1 eV, and the worst by 3.9 eV. Sorted afterwards, those with a face that is said to be made neutral by a partly filled plane, or with a warning of a field, did no better than predicting no change, and those with a gap of over 6 eV were about 1.2 eV off. The work and the dipole are unchecked. About a fifth of the library was added after this comparison: most of its magnets, ordered alloys and semimetals, every crystal of over 24 atoms, and those with Pr, Nd or a noble gas.", "properties": {"valence offset": {"bar": "missed, with a mean error in a change of 0.92 eV, against a bar of 0.35 and 1.76 for predicting no change", "least_change_taken_as_resolved": "0.95 eV"}, "conduction offset": {"bar": "missed, with a mean error in a change of 0.70 eV, against a bar of 0.35 and 1.42 for predicting no change", "least_change_taken_as_resolved": "0.95 eV"}}}, "known_limit": "Our DFT code often warns that a k-mesh, which is shifted off Γ, lacks the crystal's symmetry. For 107 bulk crystals with that warning, the HSE06 gaps were within 0.1 eV of VASP's. Its effect on the slabs is untested.", "warnings": ["Nothing tests how far the two crystals would react in time, or whether this interface could be grown. Other faces, endings or oxygen contents can give very different values."], "caution": "Some of these results are doubtful; see the notes after them.", "substrate": {"formula": "HfS2", "space_group": "P-3m1", "lattice_lengths_A": [3.63, 3.63, 5.885], "face": "(0001)", "cells_in_the_ending": 1, "outer_planes_before_relaxing": "S, Hf at 1.4 Å, S at 2.9 Å", "on_the_relaxed_bare_face": "each element's outermost atom lies at a depth of 0.0 Å for S and 1.4 Å for Hf", "hse06_gap_eV": 1.85, "r2scan_rvv10_gap_without_spin_orbit_coupling_eV": 1.33, "spin_orbit_coupling_included": true, "bare_ionisation_energy_eV": 6.81, "bare_electron_affinity_eV": 4.96}, "film": {"formula": "BeSe", "space_group": "F-43m", "lattice_lengths_A": [5.156, 5.156, 5.156], "face": "(111)A", "cells_in_the_ending": 4, "outer_planes_before_relaxing": "Be₃, Se₄ at 0.7 Å, Be₄ at 3.0 Å", "on_the_relaxed_bare_face": "each element's outermost atom lies at a depth of 0.0 Å for Be and 0.1 Å for Se", "note": "The lattice lengths are the unstrained crystal's, and the bare levels the strained film's.", "hse06_gap_eV": 3.34, "r2scan_rvv10_gap_without_spin_orbit_coupling_eV": 3.06, "spin_orbit_coupling_included": true, "bare_ionisation_energy_eV": 5.61, "bare_electron_affinity_eV": 2.28}, "fit": "4 cells of BeSe(111)A on 4 of HfS₂(0001), with [10-1] along [11-20], in 45.6 Å² and 112 atoms; the film is strained by −0.4% and −0.4% in the plane and +0.3% along its normal", "values": {"valence_offset_eV": 1.27, "conduction_offset_eV": 2.76, "work_of_separation_J_per_m2": 0.4, "shortest_distance_across_A": 2.31, "interface_dipole_eV": 0.08, "alignment": "staggered (type II), with the lower conduction edge in HfS₂ and the higher valence edge in BeSe"}, "standard_errors": {}, "definitions": {"valence_offset_eV": "The film's valence edge less the substrate's.", "conduction_offset_eV": "The film's conduction edge less the substrate's.", "work_of_separation_J_per_m2": "The energy to part the interface into two relaxed slabs, with the film still strained.", "shortest_distance_across_A": "The shortest distance between an atom of the substrate and one of the film.", "interface_dipole_eV": "How far joining raises the film's levels against the substrate's, from where a common vacuum level puts them."}, "search": ["the learned potential PET-MAD, with D3's dispersion, relaxed 32 placings of 2 pairs of endings, and has a work of separation of 0.60 J/m² for this one", "HfS₂ ends, before relaxing and in one cell of its face, in S, Hf at 1.4 Å, S at 2.9 Å", "BeSe(111)A is made neutral by a partly filled outer plane, and ends, before relaxing and in 4 cells of its face, in Be₃, Se₄ at 0.7 Å, Be₄ at 3.0 Å"], "other_endings": ["in the same DFT with BeSe ending in Se, Be₄ at 2.2 Å, Se₄ at 3.0 Å, which ranks 0.63 J/m² behind: valence offset −0.03 eV, conduction offset +1.46 eV, dipole −0.11 eV and work of separation 0.16 J/m², with a bare ionisation energy of 6.73 eV for BeSe and Se–S nearest across (its joined cell's furthest atom, of Se, moved 2.17 Å; less sure, for a rearranged joined cell and a rearranged bare slab)"], "bonding": "shortest distance across 2.31 Å (Be–S, the film's atom first); contacts within 1.17 times their covalent radii and 0.7 Å of both atoms' shortest: Be–S 6.6 per nm² at 2.31–2.32 Å", "structure": {"cell_A": [[7.26, 0.0, 0.0], [-3.63, 6.287, 0.0], [0.0, 0.0, 57.6]], "symbols": "S Hf S S Hf S S Hf S S Hf S S Hf S S Hf S S Hf S S Hf S S Hf S S Hf S S Hf S S Hf S S Hf S S Hf S S Hf S S Hf S Be Se Se Se Se Be Be Be Be Se Se Se Se Be Be Be Be Se Se Se Se Be Be Be Be Se Se Se Se Be Be Be Be Se Se Se Se Be Be Be Be Se Se Se Se Be Be Be Be Se Se Se Se Be Be Be Be Se Se Se Se Be Be Be", "substrate_atoms": 48, "positions_from_the_learned_potential_A": [[1.81, 1.04, 6.62], [3.62, 6.27, 8.05], [-0.0, 2.09, 9.49], [1.81, 1.05, 12.5], [0.0, 0.0, 13.94], [-0.0, 2.1, 15.37], [1.81, 1.05, 18.39], [0.0, 0.0, 19.82], [-0.0, 2.1, 21.26], [1.83, 1.07, 24.2], [0.03, 0.01, 25.63], [0.02, 2.12, 27.1], [-0.0, 4.18, 6.62], [5.44, 3.13, 8.05], [-1.82, 5.23, 9.49], [-0.0, 4.19, 12.5], [5.44, 3.14, 13.94], [-1.81, 5.24, 15.37], [-0.0, 4.19, 18.39], [5.44, 3.14, 19.82], [-1.81, 5.24, 21.26], [0.02, 4.21, 24.2], [-1.8, 3.18, 25.63], [-1.8, 5.26, 27.06], [5.44, 1.04, 6.62], [-0.01, 6.27, 8.05], [3.63, 2.09, 9.49], [5.44, 1.05, 12.5], [3.63, 0.0, 13.94], [3.63, 2.1, 15.37], [5.44, 1.05, 18.39], [3.63, 0.0, 19.82], [3.63, 2.1, 21.26], [5.46, 1.07, 24.23], [3.62, 0.01, 25.63], [3.63, 2.12, 27.1], [3.63, 4.18, 6.62], [1.81, 3.13, 8.05], [1.81, 5.23, 9.49], [3.63, 4.19, 12.5], [1.81, 3.14, 13.94], [1.81, 5.24, 15.37], [3.63, 4.19, 18.39], [1.81, 3.14, 19.82], [1.81, 5.24, 21.26], [3.64, 4.21, 24.2], [1.83, 3.17, 25.6], [1.83, 5.25, 27.1], [1.82, 5.25, 50.98], [3.64, 0.01, 50.88], [-1.8, 3.16, 50.92], [0.01, 0.01, 50.88], [1.82, 3.16, 50.88], [3.76, 4.14, 50.01], [1.82, 1.06, 49.94], [-0.11, 4.13, 50.01], [5.46, 1.2, 50.01], [5.46, 1.06, 47.78], [0.01, 4.2, 47.78], [1.83, 1.06, 47.76], [3.65, 4.21, 47.78], [-1.8, 5.23, 47.03], [3.66, 2.12, 47.03], [1.83, 5.25, 47.04], [-0.01, 2.12, 47.03], [0.02, 2.11, 44.81], [1.83, 5.26, 44.81], [3.65, 2.11, 44.81], [-1.8, 5.26, 44.81], [3.65, 0.02, 44.06], [-1.8, 3.16, 44.06], [0.02, 0.02, 44.06], [1.83, 3.16, 44.06], [1.83, 3.16, 41.83], [0.02, 0.02, 41.83], [-1.8, 3.16, 41.83], [3.65, 0.02, 41.83], [5.46, 1.06, 41.08], [0.02, 4.21, 41.08], [1.83, 1.06, 41.08], [3.65, 4.21, 41.08], [3.65, 4.21, 38.84], [1.83, 1.06, 38.84], [0.02, 4.21, 38.84], [5.46, 1.06, 38.84], [0.02, 2.11, 38.09], [1.83, 5.25, 38.09], [3.65, 2.11, 38.09], [-1.8, 5.25, 38.09], [-1.8, 5.26, 35.86], [3.65, 2.11, 35.86], [1.83, 5.26, 35.86], [0.02, 2.11, 35.86], [1.83, 3.16, 35.1], [0.02, 0.02, 35.1], [-1.8, 3.16, 35.1], [3.65, 0.02, 35.1], [3.64, 0.01, 32.9], [-1.8, 3.16, 32.9], [0.02, 0.01, 32.89], [1.83, 3.16, 32.91], [3.63, 4.2, 32.11], [1.83, 1.08, 32.1], [0.03, 4.2, 32.11], [5.46, 1.06, 32.18], [5.45, 1.07, 29.94], [-0.06, 4.25, 29.92], [1.82, 0.99, 29.91], [3.71, 4.25, 29.91], [3.56, 2.16, 29.44], [1.82, 5.16, 29.44], [0.09, 2.17, 29.44]], "relaxed_positions_A": [[1.81, 1.04, 6.62], [3.62, 6.27, 8.05], [-0.0, 2.09, 9.49], [1.81, 1.05, 12.5], [0.0, 0.0, 13.94], [0.0, 2.1, 15.37], [1.81, 1.05, 18.39], [0.0, 0.0, 19.82], [0.0, 2.1, 21.26], [1.83, 1.08, 24.2], [0.03, 0.0, 25.63], [0.01, 2.11, 27.12], [-0.0, 4.18, 6.62], [5.44, 3.13, 8.05], [-1.82, 5.23, 9.49], [0.0, 4.19, 12.5], [5.44, 3.14, 13.94], [-1.81, 5.24, 15.37], [0.0, 4.19, 18.39], [5.44, 3.14, 19.82], [-1.81, 5.24, 21.26], [0.02, 4.2, 24.2], [-1.81, 3.19, 25.63], [-1.8, 5.26, 27.06], [5.44, 1.04, 6.62], [-0.01, 6.27, 8.05], [3.63, 2.09, 9.49], [5.44, 1.05, 12.5], [3.63, 0.0, 13.94], [3.63, 2.1, 15.37], [5.44, 1.05, 18.39], [3.63, 0.0, 19.82], [3.63, 2.1, 21.26], [5.46, 1.06, 24.23], [3.62, 0.0, 25.63], [3.64, 2.11, 27.11], [3.63, 4.18, 6.62], [1.81, 3.13, 8.05], [1.81, 5.23, 9.49], [3.63, 4.19, 12.5], [1.81, 3.14, 13.94], [1.81, 5.24, 15.37], [3.63, 4.19, 18.39], [1.81, 3.14, 19.82], [1.81, 5.24, 21.26], [3.63, 4.2, 24.2], [1.82, 3.16, 25.63], [1.82, 5.26, 27.11], [1.82, 5.25, 51.04], [3.63, 0.01, 50.94], [-1.81, 3.16, 50.98], [-0.0, 0.01, 50.94], [1.82, 3.16, 50.93], [3.75, 4.14, 50.07], [1.82, 1.06, 49.99], [-0.12, 4.14, 50.07], [5.45, 1.2, 50.07], [5.45, 1.07, 47.84], [0.0, 4.21, 47.84], [1.82, 1.06, 47.82], [3.64, 4.21, 47.84], [-1.81, 5.23, 47.09], [3.66, 2.13, 47.09], [1.82, 5.26, 47.1], [-0.01, 2.12, 47.09], [0.01, 2.11, 44.87], [1.82, 5.26, 44.87], [3.64, 2.11, 44.87], [-1.81, 5.26, 44.87], [3.64, 0.02, 44.11], [-1.8, 3.16, 44.11], [0.01, 0.02, 44.11], [1.83, 3.16, 44.11], [1.82, 3.16, 41.88], [0.01, 0.02, 41.88], [-1.81, 3.16, 41.88], [3.64, 0.02, 41.88], [5.46, 1.07, 41.13], [0.01, 4.21, 41.13], [1.83, 1.07, 41.13], [3.64, 4.21, 41.13], [3.64, 4.21, 38.9], [1.82, 1.07, 38.9], [0.01, 4.21, 38.9], [5.45, 1.07, 38.9], [0.01, 2.11, 38.14], [1.83, 5.26, 38.14], [3.64, 2.11, 38.14], [-1.8, 5.26, 38.14], [-1.81, 5.26, 35.91], [3.64, 2.11, 35.91], [1.82, 5.26, 35.91], [0.01, 2.11, 35.91], [1.83, 3.16, 35.16], [0.01, 0.02, 35.16], [-1.8, 3.16, 35.16], [3.64, 0.02, 35.16], [3.64, 0.02, 32.93], [-1.8, 3.17, 32.93], [0.01, 0.02, 32.93], [1.83, 3.16, 32.94], [3.64, 4.21, 32.16], [1.83, 1.07, 32.16], [0.02, 4.21, 32.16], [5.46, 1.07, 32.22], [5.46, 1.07, 29.96], [-0.04, 4.24, 29.95], [1.82, 1.01, 29.95], [3.69, 4.24, 29.95], [3.59, 2.14, 29.43], [1.83, 5.19, 29.43], [0.07, 2.15, 29.43]], "largest_force_eV_per_A": 0.012}, "notes_on_the_results": {"warnings": ["BeSe's bare levels, and so the dipole, are those of its partly filled plane, and may be far from a real surface's. So may the line-up, where the crystals hardly bond.", "The joined cell has next to no gap in r²SCAN, so the offsets depend on how the states there are filled."]}, "run_times": ["structure search with the learned potential PET-MAD and D3 (112 atoms): 223 s on 16 vCPUs (AMD EPYC).", "r²SCAN+rVV10 potentials and edges of a bulk crystal in our DFT code, 2 runs (2 to 3 atoms): 5 s each on 16 vCPUs (AMD EPYC, Intel Xeon).", "HSE06 band edges of a bulk crystal in our DFT code, 2 runs (2 to 3 atoms): 8 to 9 s each on 16 vCPUs (AMD EPYC).", "r²SCAN+rVV10 relaxation of a slab in our DFT code, 5 runs (48 to 112 atoms): 23 to 845 s each on 16 vCPUs (AMD EPYC, Intel Xeon).", "r²SCAN+rVV10 single point of a slab in our DFT code, 5 runs (48 to 112 atoms): 16 to 126 s each on 16 vCPUs (AMD EPYC, Intel Xeon)."]}